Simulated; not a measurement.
{"material": "P-4m2 AlInP₂(001) [zincblende (100)] on Pa-3 FeS₂(100)", "family": "junctions of semiconductors and insulators", "design": {"substrate": "FeS2", "film": "AlInP2", "fit": 1}, "method": "One abrupt interface between two stoichiometric slabs in vacuum, at 0 K, with the film strained to the substrate. Indices are on the axes of each space group's standard setting. Each crystal was relaxed beforehand in r²SCAN+rVV10 in VASP. The learned potential PET-MAD ranked its faces and endings, and with D3 chose the arrangement, and but for magnetic metals and some other magnets set the film's thinning and inner displacements and each slab's far face, which DFT holds as they are. r²SCAN+rVV10 in our DFT code (PAW, 480 eV, dipole correction) relaxed up to 6 Å on each side of the interface, and the same atoms of each slab alone, for up to three pairs of endings. The values are those of the pair with the highest work of separation less the cost of its two cuts, which is the potential's less what the bare slabs gain in DFT. A further search with PET-MAD and D3 then tried AlInP₂(001) with endings that keep alternate atoms of a plane, as on a chessboard. Its best pair of endings was relaxed in the same way, with its next if that was within 0.5 J/m², unless the potential put them over 1.5 J/m² behind the first search's best. They're ranked against single points of the first search's leading pair on that build, whose relaxed bare substrate they use where they share it. In that ranking the cuts' costs are from the bare slabs' DFT energies, with the potential's allowance for one face of a slab having relaxed more than the other. Any lead of under 0.4 J/m² then counts as a tie, as does one against a further pair that rests on the cost of a slab whose two faces are unlike. Band edges are those of the unstrained bulk crystals in HSE06, plus any spin–orbit shift, lined up by the atoms' potentials in each slab's middle, and followed to the interface along any field there. The spin–orbit shifts of AlInP₂ are from r²SCAN in VASP.", "check_against_measurements": {"summary": "The valence offsets were compared with published measurements on 103 pairs, whatever face was measured, and the conduction offsets on 40, many of them derived from measured gaps. They were 0.91 and 0.93 eV off (root mean square). Half of the valence offsets were within 0.38 eV, but 19 missed by over 1 eV, and the worst by 3.9 eV. Sorted afterwards, those with a face that is said to be made neutral by a partly filled plane, or with a warning of a field, did no better than predicting no change, and those with a gap of over 6 eV were about 1.2 eV off. The work and the dipole are unchecked. About a fifth of the library was added after this comparison: most of its magnets, ordered alloys and semimetals, every crystal of over 24 atoms, and those with Pr, Nd or a noble gas.", "properties": {"valence offset": {"bar": "missed, with a mean error in a change of 0.92 eV, against a bar of 0.35 and 1.76 for predicting no change", "least_change_taken_as_resolved": "0.95 eV"}, "conduction offset": {"bar": "missed, with a mean error in a change of 0.70 eV, against a bar of 0.35 and 1.42 for predicting no change", "least_change_taken_as_resolved": "0.95 eV"}}}, "warnings": ["Under this face, AlInP₂'s ordered cell has planes with unlike shares of In and Al, where a random alloy's are alike. So its bare levels and the values belong to this ordering and ending, and needn't be the alloy's.", "AlInP₂ is a small ordered cell, which stands for a crystal whose mixed atoms are usually disordered. Its gap and band edges may differ from a random one's by a few tenths of an eV.", "Nothing tests how far the two crystals would react in time, or whether this interface could be grown. Other faces, endings or oxygen contents can give very different values."], "caution": "Some of these results are doubtful; see the notes after them.", "substrate": {"formula": "FeS2", "space_group": "Pa-3", "lattice_lengths_A": [5.389, 5.389, 5.389], "face": "(100)", "cells_in_the_ending": 1, "outer_planes_before_relaxing": "S₂, Fe₂ at 0.6 Å, S₂ at 1.2 Å, S₂ at 2.7 Å", "on_the_relaxed_bare_face": "each element's outermost atom lies at a depth of 0.0 Å for S and 0.7 Å for Fe", "hse06_gap_eV": 2.24, "r2scan_rvv10_gap_without_spin_orbit_coupling_eV": 0.92, "spin_orbit_coupling_included": false, "bare_ionisation_energy_eV": 6.44, "bare_electron_affinity_eV": 4.2}, "film": {"formula": "AlInP2", "space_group": "P-4m2", "lattice_lengths_A": [4.0, 4.0, 5.688], "face": "(001)", "cells_in_the_ending": 2, "outer_planes_before_relaxing": "Al, P₂ at 1.3 Å, In₂ at 2.8 Å", "on_the_relaxed_bare_face": "each element's outermost atom lies at a depth of 0.0 Å for Al, 0.1 Å for P and 1.8 Å for In", "note": "The lattice lengths are the unstrained crystal's, and the bare levels the strained film's.", "hse06_gap_eV": 2.19, "r2scan_rvv10_gap_without_spin_orbit_coupling_eV": 1.84, "spin_orbit_coupling_included": true, "bare_ionisation_energy_eV": 5.16, "bare_electron_affinity_eV": 2.98}, "fit": "2 cells of AlInP₂(001) on 1 of FeS₂(100), with [110] along [010], in 29.0 Å² and 86 atoms; the film is strained by −4.7% and −4.7% in the plane and +4.9% along its normal", "values": {"valence_offset_eV": 1.12, "conduction_offset_eV": 1.07, "work_of_separation_J_per_m2": 1.48, "shortest_distance_across_A": 2.42, "interface_dipole_eV": -0.16, "alignment": "staggered (type II), with the lower conduction edge in FeS₂ and the higher valence edge in AlInP₂"}, "standard_errors": {"work_of_separation_J_per_m2": 0.2, "valence_offset_eV": 0.07, "conduction_offset_eV": 0.07, "interface_dipole_eV": 0.9, "shortest_distance_across_A": 0.13}, "definitions": {"valence_offset_eV": "The film's valence edge less the substrate's.", "conduction_offset_eV": "The film's conduction edge less the substrate's.", "work_of_separation_J_per_m2": "The energy to part the interface into two relaxed slabs, with the film still strained.", "shortest_distance_across_A": "The shortest distance between an atom of the substrate and one of the film.", "interface_dipole_eV": "How far joining raises the film's levels against the substrate's, from where a common vacuum level puts them.", "standard_errors": "Rough allowances for tied endings, a field in a slab, charge in r²SCAN's bands or a semimetal's gap on the k-mesh. They aren't statistical, and leave out the method's own error."}, "search": ["the learned potential PET-MAD, with D3's dispersion, relaxed 32 placings in its first search and 30 more in its further one, and has a work of separation of 1.39 J/m² for the reported placing", "FeS₂ ends, before relaxing and in one cell of its face, in S₂, Fe₂ at 0.6 Å, S₂ at 1.2 Å, S₂ at 2.7 Å", "AlInP₂(001) is made neutral by a partly filled outer plane, and ends, before relaxing and in 2 cells of its face, in Al, P₂ at 1.3 Å, In₂ at 2.8 Å", "AlInP₂'s indices are on its ordered cell's axes, and its (001) is the (100) face of its parent zincblende"], "other_endings": null, "bonding": "shortest distance across 2.42 Å (Al–S, the film's atom first); contacts within 1.17 times their covalent radii and 0.7 Å of both atoms' shortest: Al–S 6.9 per nm² at 2.42–2.52 Å, P–Fe 6.9 per nm² at 2.45–2.58 Å, Al–Fe 3.4 per nm² at 2.46 Å", "structure": {"cell_A": [[5.389, 0.0, 0.0], [0.0, 5.389, 0.0], [0.0, 0.0, 60.48]], "symbols": "S S Fe Fe S S S S Fe Fe S S S S Fe Fe S S S S Fe Fe S S S S Fe Fe S S S S Fe Fe S S S S Fe Fe S S S S Fe Fe S S S S Fe Fe S S Al P P In In P P Al Al P P In In P P Al Al P P In In P P Al Al P P In In P P Al", "substrate_atoms": 54, "positions_from_the_learned_potential_A": [[3.34, 4.75, 7.31], [4.74, 2.06, 7.31], [5.34, 0.07, 8.03], [2.74, 2.76, 8.03], [2.06, 0.66, 8.45], [0.63, 3.36, 8.44], [3.32, 3.32, 9.98], [4.77, 0.63, 9.98], [5.38, 2.69, 10.59], [2.7, 5.38, 10.59], [2.07, 2.06, 11.21], [0.63, 4.76, 11.21], [3.31, 4.77, 12.65], [4.77, 2.08, 12.65], [0.0, 0.0, 13.27], [2.69, 2.69, 13.27], [2.08, 0.62, 13.89], [0.62, 3.31, 13.89], [3.31, 3.31, 15.34], [4.77, 0.62, 15.34], [0.0, 2.69, 15.96], [2.69, 0.0, 15.96], [2.08, 2.08, 16.58], [0.62, 4.77, 16.58], [3.31, 4.77, 18.04], [4.77, 2.08, 18.04], [0.0, 0.0, 18.66], [2.69, 2.69, 18.66], [2.08, 0.62, 19.28], [0.62, 3.31, 19.28], [3.31, 3.31, 20.73], [4.77, 0.62, 20.73], [0.0, 2.69, 21.35], [2.69, 0.0, 21.35], [2.08, 2.08, 21.97], [0.62, 4.77, 21.97], [3.31, 4.77, 23.43], [4.77, 2.08, 23.43], [0.0, 0.0, 24.05], [2.69, 2.69, 24.05], [2.08, 0.62, 24.67], [0.62, 3.31, 24.67], [3.31, 3.31, 26.11], [4.77, 0.63, 26.11], [5.38, 2.7, 26.73], [2.7, 0.0, 26.72], [2.07, 2.08, 27.36], [0.62, 4.77, 27.34], [3.35, 4.74, 28.75], [4.74, 2.07, 28.85], [0.07, 5.38, 29.42], [2.63, 2.66, 29.45], [2.11, 0.64, 30.02], [0.58, 3.32, 30.01], [1.33, 1.7, 53.17], [2.89, 0.16, 53.05], [5.18, 3.26, 53.04], [1.34, 4.41, 51.36], [4.03, 1.72, 51.36], [5.38, 0.37, 49.73], [2.68, 3.06, 49.72], [1.34, 1.71, 48.37], [4.03, 4.4, 48.37], [2.68, 0.36, 47.01], [5.38, 3.06, 47.01], [1.33, 4.41, 45.39], [4.03, 1.71, 45.39], [5.37, 0.36, 43.77], [2.68, 3.06, 43.77], [1.34, 1.71, 42.41], [4.03, 4.4, 42.41], [2.68, 0.36, 41.04], [5.38, 3.06, 41.04], [1.33, 4.41, 39.42], [4.03, 1.71, 39.42], [5.37, 0.36, 37.8], [2.68, 3.06, 37.8], [1.35, 1.69, 36.44], [4.02, 4.42, 36.44], [2.63, 0.3, 35.06], [0.01, 3.08, 35.12], [1.23, 4.39, 33.36], [4.0, 1.75, 33.56], [0.18, 0.72, 31.87], [2.73, 3.02, 31.87], [3.84, 4.81, 31.18]], "relaxed_positions_A": [[3.34, 4.75, 7.31], [4.74, 2.06, 7.31], [5.34, 0.07, 8.03], [2.74, 2.76, 8.03], [2.06, 0.66, 8.45], [0.63, 3.36, 8.44], [3.32, 3.32, 9.98], [4.77, 0.63, 9.98], [5.38, 2.69, 10.59], [2.7, 5.38, 10.59], [2.07, 2.06, 11.21], [0.63, 4.76, 11.21], [3.31, 4.77, 12.65], [4.77, 2.08, 12.65], [0.0, 0.0, 13.27], [2.69, 2.69, 13.27], [2.08, 0.62, 13.89], [0.62, 3.31, 13.89], [3.31, 3.31, 15.34], [4.77, 0.62, 15.34], [0.0, 2.69, 15.96], [2.69, 0.0, 15.96], [2.08, 2.08, 16.58], [0.62, 4.77, 16.58], [3.31, 4.77, 18.04], [4.77, 2.08, 18.04], [0.0, 0.0, 18.66], [2.69, 2.69, 18.66], [2.08, 0.62, 19.28], [0.62, 3.31, 19.28], [3.31, 3.31, 20.73], [4.77, 0.62, 20.73], [0.0, 2.69, 21.35], [2.69, 0.0, 21.35], [2.08, 2.08, 21.97], [0.62, 4.77, 21.97], [3.31, 4.77, 23.43], [4.77, 2.08, 23.43], [0.0, 0.0, 24.05], [2.69, 2.69, 24.05], [2.08, 0.62, 24.67], [0.62, 3.31, 24.67], [3.32, 3.31, 26.11], [4.77, 0.63, 26.12], [5.38, 2.69, 26.74], [2.7, -0.0, 26.72], [2.07, 2.07, 27.37], [0.62, 4.76, 27.36], [3.34, 4.75, 28.78], [4.75, 2.08, 28.86], [0.06, 5.37, 29.45], [2.63, 2.65, 29.46], [2.1, 0.64, 30.04], [0.59, 3.32, 30.05], [1.33, 1.69, 53.21], [2.89, 0.15, 53.08], [5.18, 3.25, 53.08], [1.34, 4.39, 51.39], [4.03, 1.7, 51.39], [5.38, 0.36, 49.76], [2.68, 3.05, 49.76], [1.34, 1.7, 48.41], [4.03, 4.39, 48.41], [2.69, 0.35, 47.04], [5.38, 3.05, 47.04], [1.34, 4.4, 45.42], [4.03, 1.7, 45.42], [5.38, 0.35, 43.81], [2.68, 3.05, 43.81], [1.34, 1.7, 42.44], [4.03, 4.39, 42.44], [2.69, 0.35, 41.08], [5.38, 3.05, 41.08], [1.34, 4.4, 39.46], [4.03, 1.7, 39.46], [5.38, 0.35, 37.84], [2.68, 3.05, 37.84], [1.36, 1.68, 36.47], [4.01, 4.41, 36.48], [2.62, 0.28, 35.07], [0.02, 3.08, 35.15], [1.22, 4.36, 33.36], [4.0, 1.75, 33.6], [0.22, 0.76, 31.9], [2.77, 3.03, 31.87], [3.85, 4.87, 31.25]], "largest_force_eV_per_A": 0.037}, "notes_on_the_results": {"warnings": ["AlInP₂'s bare levels, and so the dipole, are those of its partly filled plane, and may be far from a real surface's. So may the line-up, where the crystals hardly bond.", "Another arrangement ties with the reported one, so its values could have come first.", "A pair of endings that didn't go on to DFT is about as low in the potential, and the standard errors don't allow for it.", "The comparison with measurements was made on an earlier build than this pair's runs, and wasn't repeated on theirs."], "why_null": "Values of other_endings that aren't known to be sound are left out."}, "run_times": ["structure search with the learned potential PET-MAD and D3 (86 atoms): 247 s on 16 vCPUs (AMD EPYC).", "r²SCAN+rVV10 potentials and edges of a bulk crystal in our DFT code, 2 runs (4 to 12 atoms): 5 to 13 s each on 16 vCPUs (AMD EPYC).", "HSE06 band edges of a bulk crystal in our DFT code, 2 runs (4 to 12 atoms): 7 to 9 s each on 16 vCPUs (AMD EPYC).", "r²SCAN+rVV10 relaxation of a slab in our DFT code, 3 runs (32 to 86 atoms): 43 to 350 s each on 16 vCPUs (AMD EPYC, Intel Xeon).", "r²SCAN+rVV10 single point of a slab in our DFT code, 3 runs (32 to 86 atoms): 20 to 102 s each on 16 vCPUs (AMD EPYC, Intel Xeon).", "structure search with the learned potential PET-MAD and D3 (86 atoms): 279 s on 16 vCPUs (Intel Xeon).", "r²SCAN+rVV10 single point of a slab in our DFT code, 7 runs (32 to 86 atoms): 21 to 219 s each on 8 vCPUs (AMD EPYC, Intel Xeon).", "potentials and band edges of a bulk crystal in our DFT code, in r²SCAN+rVV10, 2 runs (4 to 12 atoms): 5 to 6 s each on 16 vCPUs (Intel Xeon).", "r²SCAN+rVV10 relaxation of a slab in our DFT code, 2 runs (86 atoms): 113 to 1,004 s each on 16 vCPUs (AMD EPYC, Intel Xeon).", "r²SCAN+rVV10 relaxation of a slab in our DFT code, 2 runs (32 atoms): 53 to 56 s each on 8 vCPUs (AMD EPYC, Intel Xeon).", "energies of bare slabs, with their faces cut and relaxed, in the learned potential PET-MAD with D3, 2 runs (32 atoms): 37 to 42 s each on 4 vCPUs (Intel Xeon).", "HSE06 band edges of FeS₂, at listed points and over the zone, in our DFT code (12 atoms): 10 s on 16 vCPUs (AMD EPYC).", "HSE06 band edges of AlInP₂, at listed points and over the zone, in our DFT code (4 atoms): 9 s on 16 vCPUs (AMD EPYC)."]}